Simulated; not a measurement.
{"series": "Reactions at a model of a hydroperoxide (silica, as Si(OOH)(OSiH3)3), at its H–OOSi(OSiH3)3: addition", "what_changes": "the molecule", "about": "These values are gathered from the members' own records, and the series may have further members that aren't given here. A pair of members is compared in the methods that have both. The methods disagree on it if two put it in opposite orders, each by more than any stated margin, and it's otherwise too close to tell if one is within that margin. Signs are counted likewise. A percentage is null where the mean size is within the margin. Agreement between methods doesn't show that they're right.", "quantities": [{"quantity": "the reaction's enthalpy at 298 K, in kJ/mol", "methods_and_checks": ["Single points in def2-TZVPD in PySCF, on ωB97X-D3(BJ) structures (or in a few cases ωB97X-V's) that the learned potential OrbMol-v2 proposed, with harmonic thermal terms. Each is one reaction of free molecules in the gas, which was listed by rule, and the pair may react faster in another way. Against measurements on small molecules, ωB97M-V missed three of our five marks. Its reaction enthalpies are off by 7 kJ/mol on average (8%) in 27 cases with no transition metal, which passed, and by 20 (24%) in 14 with one, which missed. Its 16 rates of abstraction are off threefold on average, which passed. Its 12 other rates are off twentyfold, and their changes between like cases by 106%, which missed. The worst are its only two of transition metals: Ti(NMe2)4 with NH3 is ten million times too slow, for no known reason, and Fe(CO)4 with H2, which changes spin, 20,000 times too fast. Its 20 activation energies are off by 7 kJ/mol (42%), which missed. In that order CCSD(T), which lacks that Ti case, is off by 6%, 16%, elevenfold, eightfold and 21%. Four more cases have no calculated rate. Nearly all the rates are of silanes and germanes, and none is of Mo, W, Ru, Rh or Ir, nor of an exchange between centres, a silylation, an addition to an oxo or a transfer of O. The second reactant is a small molecule that stands for one site of a surface, and its other groups only cap the bonds that would go on into the solid. It's free in the gas, so it lacks the solid's stiffness, crowding and neighbouring sites, and a cap that bends round and binds can set a value or a trend. Each molecule is taken as a monomer, though some dimerise, as many of Al's do. No site's model was checked against a measurement on a surface. So a small difference between two sites may be chance."], "members": [{"member": "MoO2Br2 + Si(OOH)(OSiH3)3 → MoO(OOSi(OSiH3)3)(OH)Br2", "note": "In the product the new group has bent back and binds the metal again (Mo–O 2.11 Å, order 0.47; Mo–O 2.47 Å, order 0.17), which lowers its enthalpy and entropy. A surface may not allow that, unless it's by a neighbouring group of the site itself.", "ωB97M-V": -26.6, "PW6B95-D3(BJ)": -32.6, "PBE0-D3(BJ)": -19.0, "r²SCAN-D4": -28.7}, {"member": "MoOCl4 + Si(OOH)(OSiH3)3 → Mo(OOSi(OSiH3)3)(OH)Cl4", "note": "In the product the new group has bent back and binds the metal again (Mo–O 2.12 Å, order 0.41), which lowers its enthalpy and entropy. A surface may not allow that, unless it's by a neighbouring group of the site itself.", "ωB97M-V": 28.9, "PW6B95-D3(BJ)": 17.4, "PBE0-D3(BJ)": 27.2, "r²SCAN-D4": 9.4}, {"member": "MoOF4 + Si(OOH)(OSiH3)3 → Mo(OOSi(OSiH3)3)(OH)F4", "note": "In the product the new group has bent back and binds the metal again (Mo–O 2.09 Å, order 0.45), which lowers its enthalpy and entropy. A surface may not allow that, unless it's by a neighbouring group of the site itself.", "ωB97M-V": 15.6, "PW6B95-D3(BJ)": 3.4, "PBE0-D3(BJ)": 13.1, "r²SCAN-D4": -15.2}, {"member": "RuO4 + Si(OOH)(OSiH3)3 → RuO3(OOSi(OSiH3)3)(OH)", "note": "Its own record has doubts.", "ωB97M-V": 74.1, "PW6B95-D3(BJ)": 60.0, "PBE0-D3(BJ)": 60.4, "r²SCAN-D4": 38.2}], "agreement": {"margin": 4.0, "all methods": {"on_each_member's_sign": {"agree": 3, "disagree": 1}, "on_each_pair's_order": {"agree": 6, "disagree": 0}}, "PW6B95-D3(BJ) against ωB97M-V": {"on_each_member's_sign": {"agree": 3, "disagree": 0, "too_close_to_tell": 1}, "on_each_pair's_order": {"agree": 6, "disagree": 0}, "mean_difference": -10.9, "mean_absolute_difference_as_percent_of_the_mean_size": 30.2, "mean_absolute_difference_in_changes_between_members_as_percent_of_their_mean_size": 7.9}, "PBE0-D3(BJ) against ωB97M-V": {"on_each_member's_sign": {"agree": 4, "disagree": 0}, "on_each_pair's_order": {"agree": 6, "disagree": 0}, "mean_difference": -2.57, "mean_absolute_difference_as_percent_of_the_mean_size": 17.6, "mean_absolute_difference_in_changes_between_members_as_percent_of_their_mean_size": 20.5}, "r²SCAN-D4 against ωB97M-V": {"on_each_member's_sign": {"agree": 3, "disagree": 1}, "on_each_pair's_order": {"agree": 6, "disagree": 0}, "mean_difference": -22.1, "mean_absolute_difference_as_percent_of_the_mean_size": 60.8, "mean_absolute_difference_in_changes_between_members_as_percent_of_their_mean_size": 35.7}}}, {"quantity": "the enthalpy of the fastest path's highest saddle over the free reactants at 298 K, in kJ/mol", "methods_and_checks": ["Single points in def2-TZVPD in PySCF, on ωB97X-D3(BJ) structures (or in a few cases ωB97X-V's) that the learned potential OrbMol-v2 proposed, with harmonic thermal terms. Each is one reaction of free molecules in the gas, which was listed by rule, and the pair may react faster in another way. Against measurements on small molecules, ωB97M-V missed three of our five marks. Its reaction enthalpies are off by 7 kJ/mol on average (8%) in 27 cases with no transition metal, which passed, and by 20 (24%) in 14 with one, which missed. Its 16 rates of abstraction are off threefold on average, which passed. Its 12 other rates are off twentyfold, and their changes between like cases by 106%, which missed. The worst are its only two of transition metals: Ti(NMe2)4 with NH3 is ten million times too slow, for no known reason, and Fe(CO)4 with H2, which changes spin, 20,000 times too fast. Its 20 activation energies are off by 7 kJ/mol (42%), which missed. In that order CCSD(T), which lacks that Ti case, is off by 6%, 16%, elevenfold, eightfold and 21%. Four more cases have no calculated rate. Nearly all the rates are of silanes and germanes, and none is of Mo, W, Ru, Rh or Ir, nor of an exchange between centres, a silylation, an addition to an oxo or a transfer of O. The second reactant is a small molecule that stands for one site of a surface, and its other groups only cap the bonds that would go on into the solid. It's free in the gas, so it lacks the solid's stiffness, crowding and neighbouring sites, and a cap that bends round and binds can set a value or a trend. Each molecule is taken as a monomer, though some dimerise, as many of Al's do. No site's model was checked against a measurement on a surface. So a small difference between two sites may be chance."], "members": [{"member": "MoO2Br2 + Si(OOH)(OSiH3)3 → MoO(OOSi(OSiH3)3)(OH)Br2", "note": "The highest saddle is also held by another of the model's groups (Mo–O 2.32 Å, order 0.20). Unless that is a neighbouring group of the site itself, a surface may not offer it, so the saddle may lie too low.", "ωB97M-V": 60.4, "PW6B95-D3(BJ)": 48.1, "PBE0-D3(BJ)": 48.8, "r²SCAN-D4": 36.6}, {"member": "MoOCl4 + Si(OOH)(OSiH3)3 → Mo(OOSi(OSiH3)3)(OH)Cl4", "note": "The highest saddle is also held by another of the model's groups (Mo–O 2.18 Å, order 0.36). Unless that is a neighbouring group of the site itself, a surface may not offer it, so the saddle may lie too low.", "ωB97M-V": 100.4, "PW6B95-D3(BJ)": 86.3, "PBE0-D3(BJ)": 93.6, "r²SCAN-D4": 73.4}, {"member": "MoOF4 + Si(OOH)(OSiH3)3 → Mo(OOSi(OSiH3)3)(OH)F4", "note": "The highest saddle is also held by another of the model's groups (Mo–O 2.15 Å, order 0.40). Unless that is a neighbouring group of the site itself, a surface may not offer it, so the saddle may lie too low.", "ωB97M-V": 86.2, "PW6B95-D3(BJ)": 71.8, "PBE0-D3(BJ)": 77.9, "r²SCAN-D4": 48.4}, {"member": "RuO4 + Si(OOH)(OSiH3)3 → RuO3(OOSi(OSiH3)3)(OH)", "note": "Its own record has doubts.", "ωB97M-V": 99.9, "PW6B95-D3(BJ)": 89.2, "PBE0-D3(BJ)": 85.0, "r²SCAN-D4": 63.1}], "agreement": {"margin": 4.0, "all methods": {"on_each_member's_sign": {"agree": 4, "disagree": 0}, "on_each_pair's_order": {"agree": 5, "disagree": 0, "too_close_to_tell": 1}}, "PW6B95-D3(BJ) against ωB97M-V": {"on_each_member's_sign": {"agree": 4, "disagree": 0}, "on_each_pair's_order": {"agree": 5, "disagree": 0, "too_close_to_tell": 1}, "mean_difference": -12.9, "mean_absolute_difference_as_percent_of_the_mean_size": 14.8, "mean_absolute_difference_in_changes_between_members_as_percent_of_their_mean_size": 9.6}, "PBE0-D3(BJ) against ωB97M-V": {"on_each_member's_sign": {"agree": 4, "disagree": 0}, "on_each_pair's_order": {"agree": 5, "disagree": 0, "too_close_to_tell": 1}, "mean_difference": -10.4, "mean_absolute_difference_as_percent_of_the_mean_size": 12.0, "mean_absolute_difference_in_changes_between_members_as_percent_of_their_mean_size": 20.6}, "r²SCAN-D4 against ωB97M-V": {"on_each_member's_sign": {"agree": 4, "disagree": 0}, "on_each_pair's_order": {"agree": 5, "disagree": 0, "too_close_to_tell": 1}, "mean_difference": -31.4, "mean_absolute_difference_as_percent_of_the_mean_size": 36.1, "mean_absolute_difference_in_changes_between_members_as_percent_of_their_mean_size": 38.7}}}]}